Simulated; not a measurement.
{"material": "Fm-3m ZrB₁₂(110) on R32 Ga₇Te₁₀(01-12)", "family": "metals on semiconductors and insulators", "design": {"substrate": "Ga7Te10", "film": "ZrB12", "fit": 1}, "method": "One abrupt interface between two stoichiometric slabs in vacuum, at 0 K, with the film strained to the substrate. Indices are on the axes of each space group's standard setting. Each crystal was relaxed beforehand in r²SCAN+rVV10 in VASP. The learned potential PET-MAD ranked its faces and endings, and with D3 chose the arrangement, and but for magnetic metals and some other magnets set the film's thinning and inner displacements and each slab's far face, which DFT holds as they are. r²SCAN+rVV10 in our DFT code (PAW, 480 eV, dipole correction) relaxed up to 6 Å on each side of the interface, and the same atoms of each slab alone, for up to three pairs of endings. The values are those of the pair with the highest work of separation less the cost of its two cuts, which is the potential's less what the bare slabs gain in DFT. Band edges are those of the unstrained bulk crystals in HSE06, plus any spin–orbit shift from r²SCAN in VASP, lined up by the atoms' potentials in each slab's middle, and followed to the interface along any field there.", "check_against_measurements": {"summary": "The barriers were compared with published measurements on 249 pairs, whatever face was measured and with a pair's two barriers related by its measured gap, and were 0.45 eV off for electrons and 0.53 for holes (root mean square), with the largest misses on wide gaps. Their differences between two substrates under one metal beat predicting none, though for electrons only narrowly without the gaps of over 5 eV, but those between two metals on one substrate didn't: they were 0.44 eV off against 0.38, though 70% of those measured at 0.2 eV or more had the right sign. The works were compared with those of 62 pairs, mostly from liquid drops on ceramics or glass and then raised by 28% (the median by which the solid metals' calculated surface energies exceed their liquids' measured surface tensions), and were 0.76 J/m² too high on average, most of all on nitrides, SiC and diamond, and their differences were worse than predicting none (1.04 against 0.54 J/m²). The dipole is unchecked. Where two metals' barriers were calculated to differ by 0.65 eV or more, the measured difference was typically a third of that, so a ranking of metals is the calculation's, and may not hold in real contacts. The 25 electron barriers that were calculated at 0.6 eV or less, with 1.5 eV or more for holes, were 0.5 eV too low on average. About a fifth of the library was added after this comparison: most of its magnets, ordered alloys and semimetals, every crystal of over 24 atoms, and those with Pr, Nd or a noble gas. Eleven electron barriers with those metals, seven of them Cr's, were then 0.77 eV off, or 0.43 without Cr on BN, which was 2.2 eV too low. Three more were stopped unfinished.", "properties": {"electron barrier": {"bar": "missed, with an error in a change of substrate of 0.63 eV, against a bar of 0.40 and 1.31 for predicting no change", "least_change_taken_as_resolved": "0.65 eV"}, "hole barrier": {"bar": "missed, with an error in a change of substrate of 0.80 eV, against a bar of 0.40 and 1.71 for predicting no change", "least_change_taken_as_resolved": "0.8 eV"}}, "failed": {"a barrier's change between two metals on one substrate": "an error of 0.44 eV, against a bar of 0.40 and 0.38 for predicting no change", "work of separation": "an error in a change of 1.04 J/m², against a bar of 0.45 and 0.54 for predicting no change"}}, "known_limit": "Against measurements of liquid metals on crystals with a gap, this method's works of separation did worse than predicting no change. They are those of ideal, clean faces, and can be many times the measured ones, above all on diamond, SiC and nitrides.", "warnings": ["Only those faces of Ga₇Te₁₀ that have small cells were tried, so it may have one of lower energy.", "Nothing tests how far the two crystals would react in time, or whether this interface could be grown. Other faces, endings or oxygen contents can give very different values."], "caution": "Some of these results are doubtful; see the notes after them.", "substrate": {"formula": "Ga7Te10", "space_group": "R32", "lattice_lengths_A": [14.383, 14.383, 17.891], "face": "(01-12)", "cells_in_the_ending": 1, "outer_planes_before_relaxing": "Te, Ga₂Te at 0.7 Å, GaTe at 1.1 Å, Te₂ at 1.6 Å (the cut goes through a plane of Te₂, and leaves it partly filled, with Te)", "on_the_relaxed_bare_face": "each element's outermost atom lies at a depth of 0.0 Å for Te and 1.4 Å for Ga", "hse06_gap_eV": 1.49, "r2scan_rvv10_gap_without_spin_orbit_coupling_eV": 1.15, "spin_orbit_coupling_included": true, "bare_ionisation_energy_eV": 5.57, "bare_electron_affinity_eV": 4.08}, "film": {"formula": "ZrB12", "space_group": "Fm-3m", "lattice_lengths_A": [7.388, 7.388, 7.388], "face": "(110)", "cells_in_the_ending": 1, "outer_planes_before_relaxing": "B₅, B₅ at 0.9 Å, ZrB₂ at 1.8 Å, B₅ at 2.6 Å", "on_the_relaxed_bare_face": "each element's outermost atom lies at a depth of 0.0 Å for B and 1.9 Å for Zr", "note": "The lattice lengths are the unstrained crystal's, and the bare levels the strained film's.", "bare_work_function_eV": 4.92}, "fit": "4 cells of ZrB₁₂(110) on 1 of Ga₇Te₁₀(01-12), with [1-10] along [01-1-1], in 147.0 Å² and 344 atoms; the film is strained by −2.1% and −2.7% in the plane and +0.6% along its normal", "values": {"electron_barrier_eV": 0.74, "hole_barrier_eV": 0.74, "work_of_separation_J_per_m2": 1.44, "shortest_distance_across_A": 2.06, "interface_dipole_eV": 0.09}, "standard_errors": {"electron_barrier_eV": 0.07, "hole_barrier_eV": 0.07, "interface_dipole_eV": 0.07}, "definitions": {"electron_barrier_eV": "The substrate's conduction edge less the Fermi level.", "hole_barrier_eV": "The Fermi level less the substrate's valence edge.", "work_of_separation_J_per_m2": "The energy to part the interface into two relaxed slabs, with the film still strained.", "shortest_distance_across_A": "The shortest distance between an atom of the substrate and one of the film.", "interface_dipole_eV": "How far joining raises the film's levels against the substrate's, from where a common vacuum level puts them.", "standard_errors": "Rough allowances for tied endings, a field in a slab, charge in r²SCAN's bands or a semimetal's gap on the k-mesh. They aren't statistical, and leave out the method's own error."}, "search": ["the learned potential PET-MAD, with D3's dispersion, relaxed 30 placings of 3 pairs of endings, and has a work of separation of 1.48 J/m² for this one", "Ga₇Te₁₀ ends, before relaxing and in one cell of its face, in Te, Ga₂Te at 0.7 Å, GaTe at 1.1 Å, Te₂ at 1.6 Å (the cut goes through a plane of Te₂, and leaves it partly filled, with Te)", "ZrB₁₂ ends, before relaxing and in one cell of its face, in B₅, B₅ at 0.9 Å, ZrB₂ at 1.8 Å, B₅ at 2.6 Å"], "other_endings": ["in the same DFT with ZrB₁₂ ending in ZrB₂, B₅ at 0.9 Å, B₅ at 1.7 Å, ZrB₂ at 2.6 Å, which ranks 0.41 J/m² behind: electron barrier 0.55 eV, hole barrier 0.94 eV, dipole −0.69 eV and work of separation 1.47 J/m², with a bare work function of 3.93 eV for ZrB₁₂ and B–Ga nearest across (its joined cell's furthest atom, of Ga, moved 1.46 Å; less sure, for a field in a slab, states deep in a bare slab's gap, a rearranged joined cell and the start of a reaction or of mixing)", "in the same DFT with ZrB₁₂ ending in B₅, ZrB₂ at 0.9 Å, B₅ at 1.8 Å, B₅ at 2.6 Å, which ranks 0.53 J/m² behind: electron barrier 0.95 eV, hole barrier 0.54 eV, dipole +0.06 eV and work of separation 0.96 J/m², with a bare work function of 5.09 eV for ZrB₁₂ and B–Ga nearest across (its joined cell's furthest atom, of B, moved 1.72 Å; less sure, for a field in a slab, states deep in a bare slab's gap, a rearranged joined cell and the start of a reaction or of mixing)"], "bonding": "shortest distance across 2.06 Å (B–Ga, the film's atom first); contacts within 1.17 times their covalent radii and 0.7 Å of both atoms' shortest: B–Ga 5.4 per nm² at 2.06–2.36 Å, B–Te 4.8 per nm² at 2.23–2.41 Å", "structure": {"cell_A": [[10.224, 0.0, 0.0], [0.0, 14.383, 0.0], [0.0, 0.0, 53.76]], "symbols": "Te Ga Ga Te Ga Te Te Te Te Ga Te Te Te Ga Te Ga Ga Ga Ga Te Ga Te Te Te Ga Te Te Te Te Ga Te Ga Ga Te Te Ga Ga Te Ga Te Te Te Te Ga Te Te Te Ga Te Ga Ga Ga Ga Te Ga Te Te Te Ga Te Te Te Te Ga Te Ga Ga Te Te Ga Ga Te Ga Te Te Te Te Ga Te Te Te Ga Te Ga Ga Ga Ga Te Ga Te Te Te Ga Te Te Te Te Ga Te Ga Ga Te Te Ga Ga Te Ga Te Te Te Te Ga Te Te Te Ga Te Ga Ga Ga Ga Te Ga Te Te Te Ga Te Te Te Te Ga Te Ga Ga Te Zr B B B B B B B B B B B B Zr B B B B B B B B B B B B Zr B B B B B B B B B B B B Zr B B B B B B B B B B B B Zr B B B B B B B B B B B B Zr B B B B B B B B B B B B Zr B B B B B B B B B B B B Zr B B B B B B B B B B B B Zr B B B B B B B B B B B B Zr B B B B B B B B B B B B Zr B B B B B B B B B B B B Zr B B B B B B B B B B B B Zr B B B B B B B B B B B B Zr B B B B B B B B B B B B Zr B B B B B B B B B B B B Zr B B B B B B B B B B B B", "substrate_atoms": 136, "positions_from_the_learned_potential_A": [[0.3, 5.99, 7.26], [9.06, 10.29, 8.37], [4.65, 3.67, 8.16], [7.86, 12.61, 8.09], [9.47, 0.11, 8.95], [7.32, 8.45, 8.49], [8.71, 2.45, 8.5], [4.73, 0.68, 8.87], [1.29, 10.12, 8.76], [1.19, 7.51, 9.02], [3.77, 7.21, 9.6], [2.02, 3.57, 9.73], [4.52, 11.44, 10.23], [6.68, 1.88, 10.08], [1.13, 13.74, 10.54], [6.94, 12.2, 10.64], [2.99, 1.35, 10.72], [8.12, 8.37, 10.95], [3.73, 4.99, 11.08], [10.02, 6.6, 11.21], [4.26, 9.13, 11.36], [6.25, 4.32, 10.91], [8.83, 10.8, 11.89], [7.22, 0.08, 12.01], [9.83, 0.29, 12.55], [9.84, 2.92, 12.6], [6.19, 7.91, 12.72], [2.18, 9.57, 13.0], [3.7, 1.23, 13.23], [1.04, 7.19, 13.47], [3.05, 5.44, 13.62], [7.16, 10.14, 13.85], [1.98, 3.02, 13.86], [0.32, 13.11, 14.47], [5.43, 11.93, 14.47], [8.88, 3.02, 15.08], [3.7, 10.14, 15.09], [7.81, 5.44, 15.31], [9.82, 7.19, 15.47], [7.16, 1.23, 15.71], [8.68, 9.57, 15.94], [4.67, 7.91, 16.22], [1.01, 2.89, 16.34], [1.06, 0.24, 16.42], [3.67, 0.0, 16.92], [2.02, 10.77, 17.07], [4.48, 4.23, 17.46], [6.59, 9.16, 17.55], [0.92, 6.57, 17.71], [6.93, 4.98, 17.8], [2.8, 8.41, 18.06], [7.96, 1.22, 18.14], [3.83, 12.18, 18.41], [9.83, 13.76, 18.49], [4.17, 1.97, 18.65], [6.27, 11.42, 18.75], [8.73, 3.58, 19.14], [7.08, 7.19, 19.29], [9.69, 7.43, 19.78], [9.75, 10.08, 19.87], [6.09, 0.72, 19.99], [2.08, 2.37, 20.26], [3.6, 8.42, 20.49], [0.93, 0.0, 20.73], [2.95, 12.63, 20.89], [7.05, 2.95, 21.11], [1.88, 10.21, 21.12], [0.21, 5.92, 21.73], [5.32, 4.74, 21.73], [8.77, 10.21, 22.35], [3.6, 2.95, 22.36], [7.7, 12.63, 22.58], [9.72, 0.0, 22.74], [7.05, 8.42, 22.98], [8.57, 2.37, 23.21], [4.56, 0.72, 23.48], [0.9, 10.08, 23.6], [0.96, 7.43, 23.69], [3.57, 7.19, 24.18], [1.92, 3.58, 24.33], [4.37, 11.42, 24.72], [6.48, 1.97, 24.82], [0.82, 13.76, 24.98], [6.82, 12.18, 25.06], [2.69, 1.22, 25.32], [7.85, 8.41, 25.41], [3.72, 4.98, 25.67], [9.72, 6.57, 25.76], [4.06, 9.16, 25.92], [6.17, 4.23, 26.01], [8.62, 10.77, 26.4], [6.98, 0.0, 26.55], [9.59, 0.24, 27.05], [9.64, 2.89, 27.13], [5.98, 7.91, 27.25], [1.97, 9.57, 27.53], [3.49, 1.23, 27.76], [0.83, 7.19, 28.0], [2.84, 5.44, 28.15], [6.94, 10.14, 28.38], [1.77, 3.02, 28.39], [0.11, 13.11, 29.0], [5.22, 11.93, 29.0], [8.66, 3.02, 29.61], [3.49, 10.14, 29.62], [7.59, 5.44, 29.85], [9.61, 7.19, 30.0], [6.95, 1.23, 30.24], [8.47, 9.57, 30.47], [4.42, 7.88, 30.78], [0.81, 2.95, 30.86], [0.82, 0.29, 30.94], [3.47, 0.18, 31.33], [1.71, 10.83, 31.47], [4.38, 4.17, 32.12], [6.36, 9.19, 32.05], [0.49, 6.74, 32.58], [6.76, 5.08, 32.3], [2.42, 8.44, 32.46], [7.6, 1.18, 32.78], [3.68, 12.24, 32.52], [9.59, 13.86, 33.04], [4.09, 1.87, 33.34], [6.05, 11.51, 33.09], [8.59, 3.57, 33.41], [7.0, 7.3, 33.82], [9.42, 7.7, 34.93], [8.69, 10.59, 35.07], [5.76, 0.28, 34.69], [2.07, 2.57, 34.84], [3.19, 9.25, 34.82], [0.63, 0.37, 35.18], [2.49, 12.85, 34.88], [7.42, 3.86, 35.6], [1.02, 10.73, 35.29], [4.3, 6.21, 35.27], [7.34, 0.19, 46.38], [9.04, 10.98, 46.42], [0.41, 10.98, 46.5], [0.08, 0.2, 45.76], [1.49, 12.05, 45.82], [8.23, 9.59, 45.98], [1.49, 9.92, 45.83], [8.23, 12.38, 45.98], [0.62, 13.22, 44.88], [9.11, 8.42, 45.09], [0.62, 8.75, 44.89], [9.11, 13.55, 45.09], [7.82, 10.98, 44.99], [10.16, 10.98, 43.84], [1.48, 0.2, 44.11], [8.26, 0.2, 44.01], [7.63, 10.98, 43.27], [9.21, 8.61, 43.22], [0.72, 13.35, 43.14], [9.22, 13.36, 43.23], [0.72, 8.62, 43.14], [8.43, 9.75, 42.32], [1.58, 12.18, 42.33], [8.43, 12.21, 42.32], [1.58, 9.79, 42.33], [10.08, 0.2, 42.27], [7.56, 0.2, 41.61], [9.27, 10.98, 41.38], [0.72, 11.0, 41.39], [10.04, 0.19, 40.61], [1.65, 12.23, 40.53], [8.43, 9.63, 40.59], [1.56, 9.84, 40.43], [8.43, 12.3, 40.58], [0.77, 13.44, 39.77], [9.14, 8.37, 39.67], [0.62, 8.75, 39.5], [9.21, 13.44, 39.59], [7.59, 10.97, 39.83], [9.93, 11.08, 39.03], [1.6, 0.2, 38.72], [8.42, 0.22, 38.37], [7.6, 10.98, 38.19], [9.44, 8.78, 37.95], [0.76, 13.19, 38.03], [9.29, 13.24, 37.75], [1.0, 8.41, 37.75], [8.39, 9.91, 37.23], [1.56, 11.75, 37.64], [8.26, 12.08, 37.09], [1.42, 10.12, 37.25], [0.05, 0.23, 37.15], [7.34, 7.39, 46.38], [9.04, 3.79, 46.42], [0.41, 3.79, 46.5], [0.08, 7.39, 45.76], [1.49, 4.86, 45.82], [8.23, 2.4, 45.98], [1.49, 2.72, 45.83], [8.23, 5.19, 45.98], [0.62, 6.03, 44.88], [9.11, 1.23, 45.09], [0.62, 1.56, 44.89], [9.11, 6.36, 45.09], [7.82, 3.79, 44.99], [10.16, 3.79, 43.84], [1.48, 7.39, 44.11], [8.26, 7.39, 44.01], [7.63, 3.79, 43.27], [9.21, 1.42, 43.22], [0.72, 6.15, 43.14], [9.22, 6.17, 43.23], [0.72, 1.43, 43.14], [8.43, 2.56, 42.32], [1.58, 4.99, 42.33], [8.43, 5.02, 42.32], [1.58, 2.59, 42.33], [10.08, 7.39, 42.27], [7.54, 7.39, 41.66], [9.28, 3.79, 41.39], [0.72, 3.78, 41.4], [0.1, 7.38, 40.47], [1.55, 4.95, 40.43], [8.43, 2.48, 40.59], [1.65, 2.53, 40.55], [8.44, 5.14, 40.6], [0.63, 6.01, 39.47], [9.2, 1.33, 39.63], [0.77, 1.34, 39.78], [9.14, 6.38, 39.66], [7.56, 3.81, 39.9], [9.91, 3.68, 39.04], [1.61, 7.39, 39.13], [8.43, 7.37, 38.3], [7.54, 3.79, 38.3], [9.31, 1.59, 37.81], [0.99, 6.38, 37.72], [9.43, 5.96, 37.91], [0.81, 1.62, 38.04], [8.37, 2.84, 37.21], [1.54, 4.74, 37.3], [8.45, 4.71, 37.26], [1.56, 3.11, 37.68], [9.9, 7.39, 37.0], [2.23, 0.19, 46.38], [3.93, 10.98, 46.42], [5.52, 10.98, 46.5], [5.19, 0.2, 45.76], [6.6, 12.05, 45.82], [3.12, 9.59, 45.98], [6.6, 9.92, 45.83], [3.12, 12.38, 45.98], [5.73, 13.22, 44.88], [4.0, 8.42, 45.09], [5.73, 8.75, 44.89], [4.0, 13.55, 45.09], [2.71, 10.98, 44.99], [5.05, 10.98, 43.84], [6.59, 0.2, 44.11], [3.15, 0.2, 44.01], [2.52, 10.98, 43.27], [4.1, 8.61, 43.22], [5.84, 13.35, 43.14], [4.1, 13.36, 43.23], [5.83, 8.62, 43.14], [3.31, 9.75, 42.32], [6.69, 12.18, 42.33], [3.31, 12.21, 42.32], [6.69, 9.79, 42.33], [4.96, 0.2, 42.27], [2.32, 0.2, 41.61], [4.2, 10.99, 41.44], [5.85, 10.98, 41.39], [4.8, 0.2, 40.48], [6.71, 12.3, 40.57], [3.36, 9.83, 40.46], [6.71, 9.67, 40.58], [3.41, 12.17, 40.45], [5.99, 13.56, 39.66], [4.3, 8.76, 39.52], [5.99, 8.39, 39.69], [4.29, 13.26, 39.43], [2.5, 11.04, 39.46], [5.2, 11.0, 39.07], [6.7, 0.22, 38.34], [3.28, 0.2, 38.9], [2.96, 10.86, 37.72], [3.9, 8.24, 37.87], [5.71, 13.17, 37.93], [4.01, 13.66, 37.66], [5.63, 8.79, 37.94], [2.75, 9.14, 37.09], [6.54, 11.82, 37.19], [3.12, 12.4, 36.99], [6.54, 10.09, 37.26], [5.38, 0.24, 37.03], [2.23, 7.39, 46.38], [3.93, 3.79, 46.42], [5.52, 3.79, 46.5], [5.19, 7.39, 45.76], [6.6, 4.86, 45.82], [3.12, 2.4, 45.98], [6.6, 2.72, 45.83], [3.12, 5.19, 45.98], [5.73, 6.03, 44.88], [4.0, 1.23, 45.09], [5.73, 1.56, 44.89], [4.0, 6.36, 45.09], [2.71, 3.79, 44.99], [5.05, 3.79, 43.84], [6.59, 7.39, 44.11], [3.15, 7.39, 44.01], [2.52, 3.79, 43.27], [4.1, 1.42, 43.22], [5.84, 6.15, 43.14], [4.1, 6.17, 43.23], [5.83, 1.43, 43.14], [3.31, 2.56, 42.32], [6.69, 4.99, 42.33], [3.31, 5.02, 42.32], [6.69, 2.59, 42.33], [4.96, 7.39, 42.27], [2.39, 7.4, 41.69], [4.2, 3.78, 41.45], [5.86, 3.8, 41.39], [4.78, 7.41, 40.54], [6.71, 5.14, 40.62], [3.41, 2.62, 40.43], [6.71, 2.46, 40.6], [3.35, 4.93, 40.47], [6.0, 6.41, 39.75], [4.28, 1.53, 39.4], [5.97, 1.23, 39.68], [4.3, 6.03, 39.59], [2.46, 3.74, 39.45], [5.19, 3.8, 39.1], [6.68, 7.38, 38.32], [3.31, 7.38, 39.27], [3.0, 3.89, 37.7], [3.96, 1.12, 37.61], [5.65, 5.98, 38.08], [3.92, 6.48, 37.96], [5.65, 1.64, 37.97], [2.97, 2.34, 36.94], [6.59, 4.75, 37.33], [2.94, 5.53, 37.03], [6.58, 2.89, 37.29], [5.17, 7.31, 37.13]], "relaxed_positions_A": [[0.3, 5.99, 7.26], [9.06, 10.29, 8.37], [4.65, 3.67, 8.16], [7.86, 12.61, 8.09], [9.47, 0.11, 8.95], [7.32, 8.45, 8.49], [8.71, 2.45, 8.5], [4.73, 0.68, 8.87], [1.29, 10.12, 8.76], [1.19, 7.51, 9.02], [3.77, 7.21, 9.6], [2.02, 3.57, 9.73], [4.52, 11.44, 10.23], [6.68, 1.88, 10.08], [1.13, 13.74, 10.54], [6.94, 12.2, 10.64], [2.99, 1.35, 10.72], [8.12, 8.37, 10.95], [3.73, 4.99, 11.08], [10.02, 6.6, 11.21], [4.26, 9.13, 11.36], [6.25, 4.32, 10.91], [8.83, 10.8, 11.89], [7.22, 0.08, 12.01], [9.83, 0.29, 12.55], [9.84, 2.92, 12.6], [6.19, 7.91, 12.72], [2.18, 9.57, 13.0], [3.7, 1.23, 13.23], [1.04, 7.19, 13.47], [3.05, 5.44, 13.62], [7.16, 10.14, 13.85], [1.98, 3.02, 13.86], [0.32, 13.11, 14.47], [5.43, 11.93, 14.47], [8.88, 3.02, 15.08], [3.7, 10.14, 15.09], [7.81, 5.44, 15.31], [9.82, 7.19, 15.47], [7.16, 1.23, 15.71], [8.68, 9.57, 15.94], [4.67, 7.91, 16.22], [1.01, 2.89, 16.34], [1.06, 0.24, 16.42], [3.67, 0.0, 16.92], [2.02, 10.77, 17.07], [4.48, 4.23, 17.46], [6.59, 9.16, 17.55], [0.92, 6.57, 17.71], [6.93, 4.98, 17.8], [2.8, 8.41, 18.06], [7.96, 1.22, 18.14], [3.83, 12.18, 18.41], [9.83, 13.76, 18.49], [4.17, 1.97, 18.65], [6.27, 11.42, 18.75], [8.73, 3.58, 19.14], [7.08, 7.19, 19.29], [9.69, 7.43, 19.78], [9.75, 10.08, 19.87], [6.09, 0.72, 19.99], [2.08, 2.37, 20.26], [3.6, 8.42, 20.49], [0.93, 0.0, 20.73], [2.95, 12.63, 20.89], [7.05, 2.95, 21.11], [1.88, 10.21, 21.12], [0.21, 5.92, 21.73], [5.32, 4.74, 21.73], [8.77, 10.21, 22.35], [3.6, 2.95, 22.36], [7.7, 12.63, 22.58], [9.72, 0.0, 22.74], [7.05, 8.42, 22.98], [8.57, 2.37, 23.21], [4.56, 0.72, 23.48], [0.9, 10.08, 23.6], [0.96, 7.43, 23.69], [3.57, 7.19, 24.18], [1.92, 3.58, 24.33], [4.37, 11.42, 24.72], [6.48, 1.97, 24.82], [0.82, 13.76, 24.98], [6.82, 12.18, 25.06], [2.69, 1.22, 25.32], [7.85, 8.41, 25.41], [3.72, 4.98, 25.67], [9.72, 6.57, 25.76], [4.06, 9.16, 25.92], [6.17, 4.23, 26.01], [8.62, 10.77, 26.4], [6.98, 0.0, 26.55], [9.59, 0.24, 27.05], [9.64, 2.89, 27.13], [5.98, 7.91, 27.25], [1.97, 9.57, 27.53], [3.49, 1.23, 27.76], [0.83, 7.19, 28.0], [2.84, 5.44, 28.15], [6.94, 10.14, 28.38], [1.77, 3.02, 28.39], [0.11, 13.11, 29.0], [5.22, 11.93, 29.0], [8.66, 3.02, 29.61], [3.49, 10.14, 29.62], [7.59, 5.44, 29.85], [9.61, 7.19, 30.0], [6.95, 1.23, 30.24], [8.47, 9.57, 30.47], [4.38, 7.91, 30.84], [0.81, 2.95, 30.86], [0.82, 0.3, 30.93], [3.47, 0.19, 31.33], [1.73, 10.85, 31.48], [4.41, 4.13, 31.99], [6.38, 9.16, 32.07], [0.52, 6.72, 32.57], [6.76, 5.09, 32.29], [2.39, 8.48, 32.57], [7.64, 1.2, 32.77], [3.74, 12.23, 32.48], [9.63, 13.88, 33.06], [4.11, 1.9, 33.33], [6.1, 11.51, 33.08], [8.6, 3.59, 33.4], [6.98, 7.26, 33.82], [9.46, 7.68, 34.9], [8.81, 10.36, 34.94], [5.76, 0.32, 34.7], [2.1, 2.67, 34.82], [3.24, 9.4, 34.85], [0.72, 0.44, 35.15], [2.66, 12.97, 34.86], [7.42, 3.85, 35.6], [1.08, 10.9, 35.14], [4.25, 6.21, 35.26], [7.3, 0.2, 46.41], [8.99, 10.99, 46.45], [0.36, 10.99, 46.53], [0.03, 0.21, 45.79], [1.44, 12.06, 45.86], [8.18, 9.6, 46.01], [1.44, 9.93, 45.86], [8.18, 12.39, 46.01], [0.57, 13.23, 44.92], [9.06, 8.43, 45.12], [0.57, 8.76, 44.92], [9.06, 13.56, 45.12], [7.78, 10.99, 45.02], [10.11, 10.99, 43.88], [1.43, 0.21, 44.14], [8.21, 0.21, 44.05], [7.58, 10.99, 43.3], [9.17, 8.62, 43.26], [0.68, 13.36, 43.17], [9.17, 13.37, 43.26], [0.68, 8.63, 43.17], [8.38, 9.76, 42.35], [1.54, 12.19, 42.36], [8.38, 12.22, 42.35], [1.54, 9.79, 42.36], [10.03, 0.21, 42.31], [7.51, 0.2, 41.6], [9.22, 10.99, 41.39], [0.65, 11.0, 41.44], [10.07, 0.18, 40.62], [1.56, 12.18, 40.52], [8.38, 9.65, 40.6], [1.52, 9.87, 40.45], [8.38, 12.31, 40.58], [0.7, 13.37, 39.71], [9.1, 8.43, 39.67], [0.61, 8.75, 39.53], [9.14, 13.5, 39.63], [7.56, 10.98, 39.81], [9.88, 11.08, 39.01], [1.5, 0.2, 38.64], [8.29, 0.26, 38.49], [7.62, 11.04, 38.16], [9.34, 8.76, 37.91], [0.68, 13.18, 37.94], [9.2, 13.42, 37.73], [0.9, 8.45, 37.75], [8.34, 9.91, 37.15], [1.4, 11.77, 37.31], [8.11, 12.3, 37.18], [1.36, 10.14, 37.21], [0.22, 0.28, 37.15], [7.3, 7.4, 46.41], [8.99, 3.8, 46.45], [0.36, 3.8, 46.53], [0.03, 7.4, 45.79], [1.44, 4.87, 45.86], [8.18, 2.41, 46.01], [1.44, 2.73, 45.86], [8.18, 5.2, 46.01], [0.57, 6.04, 44.92], [9.06, 1.24, 45.12], [0.57, 1.57, 44.92], [9.06, 6.37, 45.12], [7.78, 3.8, 45.02], [10.11, 3.8, 43.88], [1.43, 7.4, 44.14], [8.21, 7.4, 44.05], [7.58, 3.8, 43.3], [9.17, 1.43, 43.26], [0.68, 6.16, 43.17], [9.17, 6.18, 43.26], [0.68, 1.44, 43.17], [8.38, 2.57, 42.35], [1.54, 5.0, 42.36], [8.38, 5.03, 42.35], [1.54, 2.6, 42.36], [10.03, 7.4, 42.31], [7.49, 7.41, 41.66], [9.23, 3.81, 41.41], [0.67, 3.79, 41.42], [0.0, 7.41, 40.51], [1.52, 4.97, 40.46], [8.4, 2.48, 40.61], [1.59, 2.55, 40.56], [8.4, 5.15, 40.62], [0.59, 6.07, 39.53], [9.16, 1.32, 39.66], [0.72, 1.36, 39.78], [9.1, 6.38, 39.68], [7.51, 3.82, 39.91], [9.92, 3.74, 39.06], [1.57, 7.41, 39.03], [8.37, 7.37, 38.34], [7.52, 3.78, 38.31], [9.25, 1.52, 37.8], [0.89, 6.34, 37.76], [9.35, 5.98, 37.94], [0.75, 1.66, 38.06], [8.33, 2.82, 37.22], [1.56, 4.78, 37.3], [8.4, 4.71, 37.26], [1.56, 3.13, 37.73], [9.84, 7.36, 37.01], [2.19, 0.2, 46.41], [3.88, 10.99, 46.45], [5.48, 10.99, 46.53], [5.14, 0.21, 45.79], [6.55, 12.06, 45.86], [3.07, 9.6, 46.01], [6.55, 9.93, 45.86], [3.07, 12.39, 46.01], [5.68, 13.23, 44.92], [3.95, 8.43, 45.12], [5.68, 8.76, 44.92], [3.95, 13.56, 45.12], [2.66, 10.99, 45.02], [5.0, 10.99, 43.88], [6.55, 0.21, 44.14], [3.1, 0.21, 44.05], [2.47, 10.99, 43.3], [4.06, 8.62, 43.26], [5.79, 13.36, 43.17], [4.06, 13.37, 43.26], [5.79, 8.63, 43.17], [3.27, 9.76, 42.35], [6.65, 12.19, 42.36], [3.27, 12.22, 42.35], [6.65, 9.79, 42.36], [4.92, 0.21, 42.31], [2.3, 0.19, 41.61], [4.15, 11.0, 41.45], [5.79, 10.99, 41.4], [4.81, 0.22, 40.54], [6.66, 12.3, 40.58], [3.3, 9.78, 40.55], [6.67, 9.68, 40.59], [3.32, 12.23, 40.52], [5.89, 13.52, 39.68], [4.23, 8.74, 39.57], [5.94, 8.42, 39.7], [4.15, 13.34, 39.54], [2.54, 11.0, 39.58], [5.08, 11.02, 39.01], [6.62, 0.24, 38.42], [3.17, 0.21, 38.83], [2.79, 10.89, 37.82], [3.89, 8.3, 37.87], [5.72, 13.19, 37.91], [3.97, 13.62, 37.71], [5.65, 8.81, 37.9], [2.74, 9.21, 37.08], [6.49, 11.86, 37.15], [3.14, 12.34, 37.04], [6.52, 10.15, 37.2], [5.35, 0.25, 37.07], [2.19, 7.4, 46.41], [3.88, 3.8, 46.45], [5.48, 3.8, 46.53], [5.14, 7.4, 45.79], [6.55, 4.87, 45.86], [3.07, 2.41, 46.01], [6.55, 2.73, 45.86], [3.07, 5.2, 46.01], [5.68, 6.04, 44.92], [3.95, 1.24, 45.12], [5.68, 1.57, 44.92], [3.95, 6.37, 45.12], [2.66, 3.8, 45.02], [5.0, 3.8, 43.88], [6.55, 7.4, 44.14], [3.1, 7.4, 44.05], [2.47, 3.8, 43.3], [4.06, 1.43, 43.26], [5.79, 6.16, 43.17], [4.06, 6.18, 43.26], [5.79, 1.44, 43.17], [3.27, 2.57, 42.35], [6.65, 5.0, 42.36], [3.27, 5.03, 42.35], [6.65, 2.6, 42.36], [4.92, 7.4, 42.31], [2.34, 7.4, 41.65], [4.17, 3.79, 41.45], [5.83, 3.81, 41.39], [4.77, 7.41, 40.56], [6.69, 5.16, 40.64], [3.34, 2.62, 40.45], [6.68, 2.46, 40.63], [3.3, 4.95, 40.49], [5.96, 6.42, 39.76], [4.2, 1.52, 39.44], [5.9, 1.26, 39.72], [4.26, 6.05, 39.61], [2.41, 3.76, 39.48], [5.11, 3.8, 39.09], [6.64, 7.4, 38.34], [3.26, 7.39, 39.21], [2.99, 3.91, 37.71], [3.92, 1.15, 37.63], [5.64, 5.99, 38.08], [3.92, 6.47, 37.95], [5.62, 1.64, 38.01], [2.98, 2.38, 36.93], [6.58, 4.75, 37.32], [3.03, 5.47, 36.98], [6.55, 2.89, 37.29], [5.17, 7.33, 37.11]], "largest_force_eV_per_A": 0.071}, "notes_on_the_results": {"warnings": ["The slab of Ga₇Te₁₀ carries a field, by which its levels are put 0.44 eV lower at the interface than in its middle. The values are less sure for that.", "Alone, the slab of Ga₇Te₁₀ has states deep in its gap, as a face that isn't fully reconstructed does. Its bare levels, the dipole and the work may therefore be far from a real surface's, and so may the line-up where the crystals hardly bond.", "The joined cell has rearranged, moving an atom of Te in Ga₇Te₁₀ by 2.0 Å, and another search could end elsewhere.", "The crystals have begun to react or mix, and the values include that. These atoms have lost at least half of their shortest bonds to their own crystal, and are bonded to the other: 1 Ga of Ga₇Te₁₀ (from Te to B) and 1 Te of Ga₇Te₁₀ (from Ga to B)."]}, "run_times": ["structure search with the learned potential PET-MAD and D3 (344 atoms): 2,300 s on 16 vCPUs (AMD EPYC).", "r²SCAN+rVV10 potentials and edges of a bulk crystal in our DFT code (34 atoms): 32 s on 16 vCPUs (Intel Xeon).", "HSE06 band edges of a bulk crystal in our DFT code (34 atoms): 57 s on 60 vCPUs (AMD EPYC).", "r²SCAN+rVV10 relaxation of a slab in our DFT code, 11 runs (136 to 344 atoms): 330 to 4,185 s each on 16 vCPUs (AMD EPYC, Intel Xeon).", "r²SCAN+rVV10 single point of a slab in our DFT code, 3 runs (344 atoms): 449 to 699 s each on 60 vCPUs (AMD EPYC, Intel Xeon).", "r²SCAN+rVV10 single point of a slab in our DFT code, 4 runs (136 to 208 atoms): 72 to 344 s each on 16 vCPUs (AMD EPYC)."]}